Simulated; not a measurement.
{"material": "P-1 CaGe₂O₅(010) on Fm-3m K₂Pt(111)", "family": "junctions of semiconductors and insulators", "design": {"substrate": "K2Pt", "film": "CaGe2O5", "fit": 1}, "method": "One abrupt interface between two stoichiometric slabs in vacuum, at 0 K, with the film strained to the substrate. Indices are on the axes of each space group's standard setting. Each crystal was relaxed beforehand in r²SCAN+rVV10 in VASP. The learned potential PET-MAD ranked its faces and endings, and with D3 chose the arrangement, and but for magnetic metals and some other magnets set the film's thinning and inner displacements and each slab's far face, which DFT holds as they are. r²SCAN+rVV10 in our DFT code (PAW, 480 eV, dipole correction) relaxed up to 6 Å on each side of the interface, and the same atoms of each slab alone, for up to three pairs of endings. The values are those of the pair with the highest work of separation less the cost of its two cuts, which is the potential's less what the bare slabs gain in DFT. Band edges are those of the unstrained bulk crystals in HSE06, plus any spin–orbit shift from r²SCAN in VASP, lined up by the atoms' potentials in each slab's middle, and followed to the interface along any field there.", "check_against_measurements": {"summary": "The valence offsets were compared with published measurements on 103 pairs, whatever face was measured, and the conduction offsets on 40, many of them derived from measured gaps. They were 0.91 and 0.93 eV off (root mean square). Half of the valence offsets were within 0.38 eV, but 19 missed by over 1 eV, and the worst by 3.9 eV. Sorted afterwards, those with a face that is said to be made neutral by a partly filled plane, or with a warning of a field, did no better than predicting no change, and those with a gap of over 6 eV were about 1.2 eV off. The work and the dipole are unchecked. About a fifth of the library was added after this comparison: most of its magnets, ordered alloys and semimetals, every crystal of over 24 atoms, and those with Pr, Nd or a noble gas.", "properties": {"valence offset": {"bar": "missed, with a mean error in a change of 0.92 eV, against a bar of 0.35 and 1.76 for predicting no change", "least_change_taken_as_resolved": "0.95 eV"}, "conduction offset": {"bar": "missed, with a mean error in a change of 0.70 eV, against a bar of 0.35 and 1.42 for predicting no change", "least_change_taken_as_resolved": "0.95 eV"}}}, "known_limit": "Our DFT code often warns that a k-mesh, which is shifted off Γ, lacks the crystal's symmetry. For 107 bulk crystals with that warning, the HSE06 gaps were within 0.1 eV of VASP's. Its effect on the slabs is untested.", "warnings": ["Nothing tests how far the two crystals would react in time, or whether this interface could be grown. Other faces, endings or oxygen contents can give very different values."], "caution": "Some of these results are doubtful; see the notes after them.", "substrate": {"formula": "K2Pt", "space_group": "Fm-3m", "lattice_lengths_A": [7.495, 7.495, 7.495], "face": "(111)", "cells_in_the_ending": 1, "outer_planes_before_relaxing": "K, Pt at 1.1 Å, K at 2.2 Å", "on_the_relaxed_bare_face": "each element's outermost atom lies at a depth of 0.0 Å for K and 1.1 Å for Pt", "hse06_gap_eV": 1.82, "r2scan_rvv10_gap_without_spin_orbit_coupling_eV": 1.55, "spin_orbit_coupling_included": true, "bare_ionisation_energy_eV": 3.04, "bare_electron_affinity_eV": 1.21}, "film": {"formula": "CaGe2O5", "space_group": "P-1", "lattice_lengths_A": [5.413, 5.526, 6.858], "face": "(010)", "cells_in_the_ending": 1, "outer_planes_before_relaxing": "O, CaGeO at 1.6 Å, O at 2.0 Å, O₂ at 2.7 Å (the cut goes through a plane of CaGeO₂, and leaves it partly filled, with O)", "on_the_relaxed_bare_face": "each element's outermost atom lies at a depth of 0.0 Å for O, 1.1 Å for Ca and 1.2 Å for Ge", "note": "The lattice lengths are the unstrained crystal's, and the bare levels the strained film's.", "hse06_gap_eV": 4.67, "r2scan_rvv10_gap_without_spin_orbit_coupling_eV": 3.48, "spin_orbit_coupling_included": true, "bare_ionisation_energy_eV": 8.74, "bare_electron_affinity_eV": 4.07}, "fit": "2 cells of CaGe₂O₅(010) on 3 of K₂Pt(111), with [100] along [10-1], in 73.0 Å² and 182 atoms; the film is strained by +2.6% and −2.1% in the plane and +0.2% along its normal", "values": {"valence_offset_eV": -3.81, "conduction_offset_eV": -0.97, "work_of_separation_J_per_m2": 0.65, "shortest_distance_across_A": 2.5, "interface_dipole_eV": 1.89, "alignment": "staggered (type II), with the lower conduction edge in CaGe₂O₅ and the higher valence edge in K₂Pt"}, "standard_errors": {}, "definitions": {"valence_offset_eV": "The film's valence edge less the substrate's.", "conduction_offset_eV": "The film's conduction edge less the substrate's.", "work_of_separation_J_per_m2": "The energy to part the interface into two relaxed slabs, with the film still strained.", "shortest_distance_across_A": "The shortest distance between an atom of the substrate and one of the film.", "interface_dipole_eV": "How far joining raises the film's levels against the substrate's, from where a common vacuum level puts them."}, "search": ["the learned potential PET-MAD, with D3's dispersion, relaxed 32 placings, and has a work of separation of 0.88 J/m² for this one", "K₂Pt ends, before relaxing and in one cell of its face, in K, Pt at 1.1 Å, K at 2.2 Å", "CaGe₂O₅ ends, before relaxing and in one cell of its face, in O, CaGeO at 1.6 Å, O at 2.0 Å, O₂ at 2.7 Å (the cut goes through a plane of CaGeO₂, and leaves it partly filled, with O)"], "other_endings": [], "bonding": "shortest distance across 2.50 Å (O–K, the film's atom first); contacts within 1.17 times their covalent radii and 0.7 Å of both atoms' shortest: O–K 11.0 per nm² at 2.50–2.96 Å, Ca–Pt 2.7 per nm² at 2.80–3.05 Å, Ge–K 1.4 per nm² at 3.23 Å", "structure": {"cell_A": [[5.3, 0.0, 0.0], [-2.65, 13.77, 0.0], [0.0, 0.0, 60.48]], "symbols": "K Pt K K Pt K K Pt K K Pt K K Pt K K Pt K K Pt K K Pt K K Pt K K Pt K K Pt K K Pt K K Pt K K Pt K K Pt K K Pt K K Pt K K Pt K O Ca Ge O O O O Ge Ge O O O O Ge Ca O O Ca Ge O O O O Ge Ge O O O O Ge Ca O O Ca Ge O O O O Ge Ge O O O O Ge Ca O O Ca Ge O O O O Ge Ge O O O O Ge Ca O O Ca Ge O O O O Ge Ge O O O O Ge Ca O O Ca Ge O O O O Ge Ge O O O O Ge Ca O O Ca Ge O O O O Ge Ge O O O O Ge Ca O O Ca Ge O O O O Ge Ge O O O O Ge Ca O", "substrate_atoms": 54, "positions_from_the_learned_potential_A": [[0.01, 0.01, 7.17], [2.66, 1.54, 8.33], [0.01, 3.07, 9.41], [2.65, 1.53, 11.56], [0.0, 3.06, 12.63], [0.0, 0.0, 13.71], [0.0, 3.06, 15.87], [0.0, 0.0, 16.95], [2.65, 1.53, 18.04], [0.0, 0.0, 20.2], [2.65, 1.53, 21.28], [0.0, 3.06, 22.36], [2.65, 1.53, 24.53], [-0.0, 3.06, 25.61], [5.28, 0.0, 26.44], [0.05, 3.16, 28.81], [5.15, 0.04, 29.39], [2.53, 1.36, 30.45], [2.66, 4.6, 7.17], [0.01, 6.13, 8.33], [2.66, 7.66, 9.41], [0.0, 6.12, 11.56], [2.65, 7.65, 12.63], [2.65, 4.59, 13.71], [2.65, 7.65, 15.87], [2.65, 4.59, 16.95], [-0.0, 6.12, 18.04], [2.65, 4.59, 20.2], [0.0, 6.12, 21.28], [2.65, 7.65, 22.36], [0.0, 6.12, 24.53], [2.65, 7.65, 25.61], [2.68, 4.72, 26.87], [2.76, 7.82, 30.34], [2.79, 4.47, 30.02], [0.33, 5.53, 31.72], [0.01, 9.19, 7.17], [2.66, 10.72, 8.33], [0.01, 12.25, 9.41], [2.65, 10.71, 11.56], [0.0, 12.24, 12.63], [0.0, 9.18, 13.71], [0.0, 12.24, 15.87], [0.0, 9.18, 16.95], [2.65, 10.71, 18.04], [0.0, 9.18, 20.2], [2.65, 10.71, 21.28], [0.0, 12.24, 22.36], [2.65, 10.71, 24.53], [0.0, 12.24, 25.61], [0.02, 8.97, 27.05], [-0.21, 12.05, 28.88], [-0.05, 9.6, 30.94], [1.93, 11.95, 31.82], [-1.55, 8.11, 53.31], [3.58, 6.14, 52.16], [-1.04, 9.26, 52.16], [0.38, 10.37, 52.18], [3.15, 10.54, 51.63], [-0.73, 8.01, 50.87], [0.2, 5.61, 51.12], [1.53, 10.54, 50.75], [0.78, 7.11, 50.31], [1.72, 8.65, 50.37], [2.52, 6.32, 49.94], [0.05, 10.63, 49.41], [2.57, 10.77, 49.02], [-1.26, 11.73, 48.98], [3.5, 8.51, 48.95], [0.06, 6.88, 48.68], [3.15, 5.3, 47.32], [1.07, 10.77, 47.12], [0.59, 7.43, 47.13], [2.04, 8.41, 47.12], [-0.65, 8.61, 46.7], [0.76, 6.02, 46.11], [2.96, 10.46, 45.89], [3.09, 8.64, 45.54], [2.43, 5.2, 45.54], [3.23, 6.83, 45.19], [0.12, 11.27, 44.97], [1.53, 8.67, 44.38], [-1.15, 8.88, 43.97], [0.3, 9.86, 43.95], [-0.18, 6.52, 43.96], [1.71, 5.1, 43.77], [0.77, 10.35, 42.34], [2.67, 8.94, 42.15], [2.19, 5.59, 42.15], [3.64, 6.58, 42.14], [0.95, 6.78, 41.72], [-1.61, 11.07, 41.14], [-0.75, 8.62, 40.92], [-0.61, 6.81, 40.56], [0.05, 10.25, 40.56], [-0.47, 4.99, 40.21], [1.72, 9.44, 39.99], [3.13, 6.84, 39.4], [0.44, 7.04, 38.99], [1.9, 8.03, 38.97], [2.74, 11.57, 38.98], [-0.64, 10.15, 38.7], [2.39, 8.57, 37.39], [-0.99, 7.07, 37.18], [-0.21, 10.62, 37.07], [1.28, 11.57, 37.02], [-1.49, 11.76, 36.63], [-0.01, 9.18, 36.04], [0.74, 6.83, 35.63], [0.86, 4.9, 35.38], [1.71, 8.37, 35.73], [2.39, 9.86, 34.94], [3.22, 7.42, 35.21], [-0.72, 4.88, 34.36], [1.98, 5.05, 33.9], [3.39, 6.14, 33.98], [-1.01, 9.31, 33.68], [3.76, 7.16, 32.66], [2.42, 1.22, 53.31], [-0.4, 13.03, 52.16], [2.93, 2.38, 52.16], [4.35, 3.48, 52.18], [1.82, 3.66, 51.63], [3.25, 1.12, 50.87], [1.53, 12.49, 51.12], [0.21, 3.66, 50.75], [4.76, 0.23, 50.31], [0.4, 1.77, 50.37], [-1.46, 13.2, 49.94], [4.03, 3.75, 49.41], [1.24, 3.88, 49.02], [2.71, 4.84, 48.98], [2.18, 1.62, 48.95], [1.38, 13.76, 48.68], [-0.82, 12.19, 47.32], [-0.25, 3.89, 47.12], [4.56, 0.54, 47.13], [0.71, 1.53, 47.12], [3.33, 1.73, 46.7], [2.09, 12.9, 46.11], [1.63, 3.57, 45.89], [1.77, 1.76, 45.54], [-1.54, 12.09, 45.54], [-0.74, 13.71, 45.19], [4.1, 4.39, 44.97], [0.21, 1.79, 44.38], [2.82, 1.99, 43.97], [4.27, 2.98, 43.95], [1.14, 13.4, 43.96], [-2.26, 11.99, 43.77], [-0.55, 3.47, 42.34], [1.34, 2.05, 42.15], [-1.79, 12.48, 42.15], [-0.34, 13.46, 42.14], [2.28, 13.66, 41.72], [2.36, 4.18, 41.14], [3.23, 1.74, 40.92], [0.72, 13.69, 40.56], [4.03, 3.37, 40.56], [0.85, 11.88, 40.21], [0.4, 2.55, 39.99], [-0.84, 13.72, 39.4], [4.42, 0.16, 38.99], [0.57, 1.14, 38.97], [1.41, 4.68, 38.98], [3.31, 3.3, 38.74], [1.08, 1.71, 37.41], [2.96, 0.08, 37.2], [3.71, 3.75, 37.11], [-0.13, 4.74, 37.02], [2.39, 4.81, 36.62], [3.93, 2.28, 36.14], [2.09, 13.7, 35.71], [2.32, 11.79, 35.37], [0.36, 1.46, 35.79], [0.92, 2.96, 34.96], [1.92, 0.6, 35.23], [0.75, 11.81, 34.38], [-1.84, 12.04, 33.9], [-0.4, 13.1, 34.0], [2.92, 2.55, 34.0], [2.8, 0.44, 32.79]], "relaxed_positions_A": [[0.01, 0.01, 7.17], [2.66, 1.54, 8.33], [0.01, 3.07, 9.41], [2.65, 1.53, 11.56], [0.0, 3.06, 12.63], [0.0, 0.0, 13.71], [0.0, 3.06, 15.87], [0.0, 0.0, 16.95], [2.65, 1.53, 18.04], [0.0, 0.0, 20.2], [2.65, 1.53, 21.28], [0.0, 3.06, 22.36], [2.65, 1.53, 24.53], [0.0, 3.06, 25.61], [5.28, -0.01, 26.38], [0.07, 2.97, 28.98], [5.23, -0.15, 29.32], [2.58, 1.05, 30.28], [2.66, 4.6, 7.17], [0.01, 6.13, 8.33], [2.66, 7.66, 9.41], [0.0, 6.12, 11.56], [2.65, 7.65, 12.63], [2.65, 4.59, 13.71], [2.65, 7.65, 15.87], [2.65, 4.59, 16.95], [0.0, 6.12, 18.04], [2.65, 4.59, 20.2], [0.0, 6.12, 21.28], [2.65, 7.65, 22.36], [0.0, 6.12, 24.53], [2.65, 7.65, 25.61], [2.68, 4.65, 26.81], [2.83, 7.91, 30.28], [2.93, 4.04, 30.82], [0.38, 5.63, 31.73], [0.01, 9.19, 7.17], [2.66, 10.72, 8.33], [0.01, 12.25, 9.41], [2.65, 10.71, 11.56], [0.0, 12.24, 12.63], [0.0, 9.18, 13.71], [0.0, 12.24, 15.87], [0.0, 9.18, 16.95], [2.65, 10.71, 18.04], [0.0, 9.18, 20.2], [2.65, 10.71, 21.28], [0.0, 12.24, 22.36], [2.65, 10.71, 24.53], [0.0, 12.24, 25.61], [0.03, 9.05, 26.74], [-0.15, 11.88, 28.77], [0.1, 9.56, 31.07], [1.92, 12.02, 31.79], [-1.57, 8.16, 53.24], [3.55, 6.19, 52.09], [-1.06, 9.31, 52.09], [0.36, 10.42, 52.11], [3.13, 10.59, 51.56], [-0.75, 8.06, 50.8], [0.18, 5.66, 51.05], [1.51, 10.59, 50.68], [0.76, 7.16, 50.24], [1.7, 8.7, 50.3], [2.5, 6.37, 49.87], [0.03, 10.68, 49.34], [2.54, 10.81, 48.95], [-1.28, 11.78, 48.91], [3.48, 8.56, 48.88], [0.04, 6.93, 48.61], [3.13, 5.35, 47.25], [1.05, 10.82, 47.05], [0.57, 7.48, 47.06], [2.02, 8.46, 47.05], [-0.67, 8.66, 46.63], [0.74, 6.07, 46.04], [2.94, 10.51, 45.82], [3.07, 8.69, 45.47], [2.41, 5.25, 45.47], [3.21, 6.88, 45.12], [0.1, 11.32, 44.9], [1.51, 8.72, 44.31], [-1.17, 8.93, 43.9], [0.28, 9.91, 43.88], [-0.2, 6.57, 43.89], [1.69, 5.15, 43.7], [0.75, 10.4, 42.27], [2.65, 8.99, 42.08], [2.16, 5.64, 42.08], [3.62, 6.63, 42.07], [0.93, 6.83, 41.65], [-1.63, 11.12, 41.07], [-0.77, 8.67, 40.85], [-0.63, 6.86, 40.49], [0.03, 10.3, 40.49], [-0.49, 5.04, 40.14], [1.7, 9.49, 39.92], [3.11, 6.89, 39.33], [0.42, 7.09, 38.92], [1.88, 8.08, 38.9], [2.72, 11.62, 38.91], [-0.66, 10.22, 38.69], [2.4, 8.6, 37.34], [-1.03, 7.07, 37.08], [-0.22, 10.67, 37.03], [1.26, 11.62, 37.03], [-1.51, 11.81, 36.64], [-0.03, 9.2, 36.06], [0.73, 6.87, 35.63], [0.85, 4.94, 35.35], [1.69, 8.42, 35.69], [2.36, 9.93, 34.96], [3.19, 7.49, 35.12], [-0.75, 4.96, 34.38], [1.94, 5.12, 33.88], [3.36, 6.19, 33.9], [-1.09, 9.34, 33.59], [3.73, 7.21, 32.59], [2.4, 1.27, 53.24], [-0.42, 13.08, 52.09], [2.91, 2.43, 52.09], [4.33, 3.53, 52.11], [1.8, 3.71, 51.56], [3.22, 1.17, 50.8], [1.5, 12.54, 51.05], [0.19, 3.71, 50.68], [4.74, 0.28, 50.24], [0.38, 1.82, 50.3], [-1.48, 13.25, 49.87], [4.01, 3.79, 49.34], [1.22, 3.93, 48.95], [2.69, 4.89, 48.91], [2.16, 1.67, 48.88], [1.36, 13.81, 48.61], [-0.84, 12.24, 47.25], [-0.27, 3.94, 47.05], [4.54, 0.59, 47.06], [0.69, 1.58, 47.05], [3.31, 1.78, 46.63], [2.07, 12.95, 46.04], [1.61, 3.62, 45.82], [1.75, 1.81, 45.47], [-1.56, 12.14, 45.47], [-0.76, 13.76, 45.12], [4.08, 4.44, 44.9], [0.19, 1.84, 44.31], [2.8, 2.04, 43.9], [4.25, 3.03, 43.88], [1.12, 13.45, 43.89], [-2.28, 12.04, 43.7], [-0.57, 3.52, 42.27], [1.32, 2.1, 42.08], [-1.81, 12.52, 42.08], [-0.36, 13.51, 42.07], [2.25, 13.71, 41.65], [2.34, 4.23, 41.07], [3.21, 1.79, 40.85], [0.7, 13.74, 40.49], [4.01, 3.42, 40.49], [0.83, 11.93, 40.14], [0.38, 2.6, 39.92], [-0.86, 13.77, 39.33], [4.4, 0.21, 38.92], [0.55, 1.19, 38.9], [1.39, 4.73, 38.91], [3.3, 3.35, 38.7], [1.09, 1.74, 37.35], [2.94, 0.15, 37.08], [3.69, 3.77, 37.03], [-0.14, 4.77, 37.0], [2.38, 4.87, 36.62], [3.92, 2.3, 36.1], [2.09, 13.74, 35.7], [2.3, 11.84, 35.35], [0.35, 1.53, 35.71], [0.93, 3.04, 34.93], [1.88, 0.66, 35.13], [0.7, 11.88, 34.43], [-1.87, 12.07, 33.89], [-0.44, 13.14, 33.94], [2.78, 2.69, 33.55], [2.76, 0.38, 32.68]], "largest_force_eV_per_A": 0.04}, "notes_on_the_results": {"warnings": ["CaGe₂O₅'s bare levels, and so the dipole, are those of its partly filled plane, and may be far from a real surface's. So may the line-up, where the crystals hardly bond.", "The joined cell has rearranged, moving an atom of K in K₂Pt by 1.7 Å, and another search could end elsewhere."]}, "run_times": ["structure search with the learned potential PET-MAD and D3 (182 atoms): 468 s on 16 vCPUs (Intel Xeon).", "r²SCAN+rVV10 potentials and edges of a bulk crystal in our DFT code, 2 runs (3 to 16 atoms): 7 s each on 16 vCPUs (AMD EPYC).", "HSE06 band edges of a bulk crystal in our DFT code, 2 runs (3 to 16 atoms): 7 to 16 s each on 16 vCPUs (AMD EPYC).", "r²SCAN+rVV10 relaxation of a slab in our DFT code, 3 runs (54 to 182 atoms): 181 to 1,821 s each on 16 vCPUs (Intel Xeon).", "r²SCAN+rVV10 single point of a slab in our DFT code, 3 runs (54 to 182 atoms): 60 to 539 s each on 16 vCPUs (Intel Xeon)."]}